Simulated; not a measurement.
{"material": "P4/mmm NbRu(101) on Pm-3m SrTiO₃(110)", "family": "metals on semiconductors and insulators", "design": {"substrate": "SrTiO3", "film": "NbRu", "fit": 1}, "method": "One abrupt interface between two stoichiometric slabs in vacuum, at 0 K, with the film strained to the substrate. Indices are on the axes of each space group's standard setting. Each crystal was relaxed beforehand in r²SCAN+rVV10 in VASP. The learned potential PET-MAD ranked its faces and endings, and with D3 chose the arrangement, and but for magnetic metals and some other magnets set the film's thinning and inner displacements and each slab's far face, which DFT holds as they are. r²SCAN+rVV10 in our DFT code (PAW, 480 eV, dipole correction) relaxed up to 6 Å on each side of the interface, and the same atoms of each slab alone, for up to three pairs of endings. The values are those of the pair with the highest work of separation less the cost of its two cuts, which is the potential's less what the bare slabs gain in DFT. Band edges are those of the unstrained bulk crystals in HSE06, plus any spin–orbit shift from r²SCAN in VASP, lined up by the atoms' potentials in each slab's middle, and followed to the interface along any field there.", "check_against_measurements": {"summary": "The barriers were compared with published measurements on 249 pairs, whatever face was measured and with a pair's two barriers related by its measured gap, and were 0.45 eV off for electrons and 0.53 for holes (root mean square), with the largest misses on wide gaps. Their differences between two substrates under one metal beat predicting none, though for electrons only narrowly without the gaps of over 5 eV, but those between two metals on one substrate didn't: they were 0.44 eV off against 0.38, though 70% of those measured at 0.2 eV or more had the right sign. The works were compared with those of 62 pairs, mostly from liquid drops on ceramics or glass and then raised by 28% (the median by which the solid metals' calculated surface energies exceed their liquids' measured surface tensions), and were 0.76 J/m² too high on average, most of all on nitrides, SiC and diamond, and their differences were worse than predicting none (1.04 against 0.54 J/m²). The dipole is unchecked. Where two metals' barriers were calculated to differ by 0.65 eV or more, the measured difference was typically a third of that, so a ranking of metals is the calculation's, and may not hold in real contacts. The 25 electron barriers that were calculated at 0.6 eV or less, with 1.5 eV or more for holes, were 0.5 eV too low on average. About a fifth of the library was added after this comparison: most of its magnets, ordered alloys and semimetals, every crystal of over 24 atoms, and those with Pr, Nd or a noble gas. Eleven electron barriers with those metals, seven of them Cr's, were then 0.77 eV off, or 0.43 without Cr on BN, which was 2.2 eV too low. Three more were stopped unfinished.", "properties": {"electron barrier": {"bar": "missed, with an error in a change of substrate of 0.63 eV, against a bar of 0.40 and 1.31 for predicting no change", "least_change_taken_as_resolved": "0.65 eV"}, "hole barrier": {"bar": "missed, with an error in a change of substrate of 0.80 eV, against a bar of 0.40 and 1.71 for predicting no change", "least_change_taken_as_resolved": "0.8 eV"}}, "failed": {"a barrier's change between two metals on one substrate": "an error of 0.44 eV, against a bar of 0.40 and 0.38 for predicting no change", "work of separation": "an error in a change of 1.04 J/m², against a bar of 0.45 and 0.54 for predicting no change"}}, "known_limit": "Against measurements of liquid metals on crystals with a gap, this method's works of separation did worse than predicting no change. They are those of ideal, clean faces, and can be many times the measured ones, above all on diamond, SiC and nitrides.", "warnings": ["Nothing tests how far the two crystals would react in time, or whether this interface could be grown. Other faces, endings or oxygen contents can give very different values."], "caution": "Some of these results are doubtful; see the notes after them.", "substrate": {"formula": "SrTiO3", "space_group": "Pm-3m", "lattice_lengths_A": [3.902, 3.902, 3.902], "face": "(110)", "cells_in_the_ending": 1, "outer_planes_before_relaxing": "O, SrTiO at 1.4 Å, O₂ at 2.8 Å (the cut goes through a plane of O₂, and leaves it partly filled, with O)", "on_the_relaxed_bare_face": "each element's outermost atom lies at a depth of 0.0 Å for O, 1.0 Å for Ti and 1.0 Å for Sr", "hse06_gap_eV": 3.34, "r2scan_rvv10_gap_without_spin_orbit_coupling_eV": 2.27, "spin_orbit_coupling_included": true, "bare_ionisation_energy_eV": 7.16, "bare_electron_affinity_eV": 3.83}, "film": {"formula": "NbRu", "space_group": "P4/mmm", "lattice_lengths_A": [3.039, 3.039, 3.399], "face": "(101)", "cells_in_the_ending": 1, "outer_planes_before_relaxing": "NbRu, NbRu at 2.3 Å", "on_the_relaxed_bare_face": "each element's outermost atom lies at a depth of 0.0 Å for Nb and 0.3 Å for Ru", "note": "The lattice lengths are the unstrained crystal's, and the bare levels the strained film's.", "bare_work_function_eV": 4.35}, "fit": "3 cells of NbRu(101) on 2 of SrTiO₃(110), with [1-1-1] along [1-10], in 43.1 Å² and 106 atoms; the film is strained by +4.9% and −1.2% in the plane and −2.3% along its normal", "values": {"electron_barrier_eV": 0.13, "hole_barrier_eV": 3.2, "work_of_separation_J_per_m2": 2.44, "shortest_distance_across_A": 1.91, "interface_dipole_eV": 0.39}, "standard_errors": {"electron_barrier_eV": 0.2, "hole_barrier_eV": 0.2, "interface_dipole_eV": 0.2}, "definitions": {"electron_barrier_eV": "The substrate's conduction edge less the Fermi level.", "hole_barrier_eV": "The Fermi level less the substrate's valence edge.", "work_of_separation_J_per_m2": "The energy to part the interface into two relaxed slabs, with the film still strained.", "shortest_distance_across_A": "The shortest distance between an atom of the substrate and one of the film.", "interface_dipole_eV": "How far joining raises the film's levels against the substrate's, from where a common vacuum level puts them.", "standard_errors": "Rough allowances for tied endings, a field in a slab, charge in r²SCAN's bands or a semimetal's gap on the k-mesh. They aren't statistical, and leave out the method's own error."}, "search": ["the learned potential PET-MAD, with D3's dispersion, relaxed 32 placings, and has a work of separation of 2.60 J/m² for this one", "SrTiO₃ ends, before relaxing and in one cell of its face, in O, SrTiO at 1.4 Å, O₂ at 2.8 Å (the cut goes through a plane of O₂, and leaves it partly filled, with O)", "NbRu ends, before relaxing and in one cell of its face, in NbRu, NbRu at 2.3 Å"], "other_endings": [], "bonding": "shortest distance across 1.91 Å (Nb–O, the film's atom first); contacts within 1.17 times their covalent radii and 0.7 Å of both atoms' shortest: Nb–O 7.0 per nm² at 1.91–2.08 Å, Ru–O 2.3 per nm² at 2.15 Å, Ru–Sr 4.6 per nm² at 3.22–3.74 Å, Ru–Ti 2.3 per nm² at 3.44 Å", "structure": {"cell_A": [[0.0, 5.518, 0.0], [-7.804, 0.0, 0.0], [0.0, 0.0, 44.8]], "symbols": "O Sr Ti O O O Sr Ti O O O Sr Ti O O O Sr Ti O O O Sr Ti O O O Sr Ti O O O Sr Ti O O O Sr Ti O O O Sr Ti O O O Sr Ti O O O Sr Ti O O O Sr Ti O O O Sr Ti O O O Sr Ti O O Nb Ru Nb Ru Nb Ru Nb Ru Nb Ru Nb Ru Nb Ru Nb Ru Nb Ru Nb Ru Nb Ru Nb Ru Nb Ru Nb Ru Nb Ru Nb Ru Nb Ru Nb Ru", "substrate_atoms": 70, "positions_from_the_learned_potential_A": [[-1.95, 4.44, 6.63], [-3.9, 0.07, 7.71], [-1.95, 3.03, 7.66], [-3.9, 2.6, 7.53], [-1.95, 1.2, 8.95], [-1.95, 3.96, 9.21], [-3.9, 2.79, 10.48], [-1.95, 0.07, 10.43], [-3.9, 5.5, 10.44], [-1.95, 4.14, 11.83], [-1.95, 1.38, 11.83], [-3.9, 0.0, 13.2], [-1.95, 2.76, 13.2], [-3.9, 2.76, 13.2], [-1.95, 1.38, 14.58], [-1.95, 4.14, 14.58], [-3.9, 2.76, 15.96], [-1.95, 0.0, 15.96], [-3.9, 0.0, 15.96], [-1.95, 4.14, 17.34], [-1.95, 1.38, 17.34], [-3.9, 0.0, 18.72], [-1.95, 2.76, 18.72], [-3.9, 2.76, 18.72], [-1.92, 1.45, 20.21], [-1.92, 4.21, 20.05], [-3.93, 2.72, 21.43], [-1.99, 5.49, 21.45], [-3.9, 0.03, 21.42], [-2.11, 3.94, 22.71], [-2.09, 1.23, 23.08], [-3.88, 5.4, 24.24], [-1.86, 2.75, 24.2], [-3.87, 2.68, 24.81], [-1.71, 4.44, 25.14], [-5.85, 4.44, 6.63], [-7.8, 0.07, 7.71], [-5.85, 3.03, 7.66], [-7.8, 2.6, 7.53], [-5.85, 1.2, 8.95], [-5.85, 3.96, 9.21], [-7.8, 2.79, 10.48], [-5.85, 0.07, 10.43], [-7.8, 5.5, 10.44], [-5.85, 4.14, 11.83], [-5.85, 1.38, 11.83], [0.0, 0.0, 13.2], [-5.85, 2.76, 13.2], [0.0, 2.76, 13.2], [-5.85, 1.38, 14.58], [-5.85, 4.14, 14.58], [0.0, 2.76, 15.96], [-5.85, 0.0, 15.96], [0.0, 0.0, 15.96], [-5.85, 4.14, 17.34], [-5.85, 1.38, 17.34], [0.0, 0.0, 18.72], [-5.85, 2.76, 18.72], [0.0, 2.76, 18.72], [-5.88, 1.42, 20.19], [-5.87, 4.17, 20.14], [-7.8, 2.78, 21.4], [-5.82, 5.5, 21.49], [-7.8, 0.0, 21.56], [-5.7, 4.11, 22.91], [-5.68, 1.36, 23.1], [-7.79, 0.08, 24.0], [-5.93, 2.8, 24.34], [-7.79, 2.65, 24.03], [-6.25, 4.52, 25.56], [-7.66, 2.35, 38.17], [-2.45, 3.26, 37.98], [-1.16, 4.2, 35.94], [-1.15, 1.43, 35.98], [-7.68, 2.39, 33.73], [-2.48, 3.31, 33.73], [-1.18, 4.22, 31.54], [-1.14, 1.46, 31.52], [-7.69, 2.38, 29.24], [-2.49, 3.26, 29.37], [-1.36, 4.18, 26.97], [-1.12, 1.46, 27.25], [-2.46, 0.51, 38.17], [-5.05, 1.42, 37.98], [-3.76, 2.36, 35.94], [-3.76, 5.11, 35.98], [-2.48, 0.55, 33.73], [-5.08, 1.47, 33.73], [-3.77, 2.39, 31.58], [-3.79, 5.16, 31.5], [-2.45, 0.58, 29.3], [-5.12, 1.5, 29.35], [-3.79, 2.33, 26.79], [-3.74, 5.18, 27.46], [-5.06, 4.19, 38.17], [-7.65, 5.1, 37.98], [-6.36, 0.52, 35.94], [-6.36, 3.27, 35.98], [-5.08, 4.22, 33.73], [-7.68, 5.14, 33.73], [-6.39, 0.55, 31.55], [-6.39, 3.31, 31.52], [-5.07, 4.21, 29.31], [-7.64, 5.11, 29.29], [-6.33, 0.47, 26.98], [-6.24, 3.18, 27.21]], "relaxed_positions_A": [[-1.95, 4.44, 6.63], [-3.9, 0.07, 7.71], [-1.95, 3.03, 7.66], [-3.9, 2.6, 7.53], [-1.95, 1.2, 8.95], [-1.95, 3.96, 9.21], [-3.9, 2.79, 10.48], [-1.95, 0.07, 10.43], [-3.9, 5.5, 10.44], [-1.95, 4.14, 11.83], [-1.95, 1.38, 11.83], [-3.9, 0.0, 13.2], [-1.95, 2.76, 13.2], [-3.9, 2.76, 13.2], [-1.95, 1.38, 14.58], [-1.95, 4.14, 14.58], [-3.9, 2.76, 15.96], [-1.95, 0.0, 15.96], [-3.9, 0.0, 15.96], [-1.95, 4.14, 17.34], [-1.95, 1.38, 17.34], [-3.9, 0.0, 18.72], [-1.95, 2.76, 18.72], [-3.9, 2.76, 18.72], [-1.92, 1.45, 20.21], [-1.92, 4.21, 20.05], [-3.94, 2.72, 21.43], [-1.99, 5.5, 21.46], [-3.9, 0.02, 21.4], [-2.13, 3.93, 22.71], [-2.09, 1.2, 23.08], [-3.86, 5.4, 24.26], [-1.88, 2.77, 24.19], [-3.86, 2.69, 24.83], [-1.68, 4.4, 25.15], [-5.85, 4.44, 6.63], [-7.8, 0.07, 7.71], [-5.85, 3.03, 7.66], [-7.8, 2.6, 7.53], [-5.85, 1.2, 8.95], [-5.85, 3.96, 9.21], [-7.8, 2.79, 10.48], [-5.85, 0.07, 10.43], [-7.8, 5.5, 10.44], [-5.85, 4.14, 11.83], [-5.85, 1.38, 11.83], [0.0, 0.0, 13.2], [-5.85, 2.76, 13.2], [0.0, 2.76, 13.2], [-5.85, 1.38, 14.58], [-5.85, 4.14, 14.58], [0.0, 2.76, 15.96], [-5.85, 0.0, 15.96], [0.0, 0.0, 15.96], [-5.85, 4.14, 17.34], [-5.85, 1.38, 17.34], [0.0, 0.0, 18.72], [-5.85, 2.76, 18.72], [0.0, 2.76, 18.72], [-5.89, 1.42, 20.19], [-5.87, 4.16, 20.14], [-7.81, 2.79, 21.4], [-5.82, 5.52, 21.48], [-7.8, -0.01, 21.58], [-5.67, 4.09, 22.93], [-5.67, 1.34, 23.11], [-7.79, 0.08, 24.02], [-5.92, 2.83, 24.3], [-7.78, 2.65, 24.01], [-6.29, 4.49, 25.6], [-7.29, 1.81, 38.25], [-2.08, 2.72, 38.05], [-0.79, 3.66, 36.02], [-0.79, 0.89, 36.06], [-7.31, 1.85, 33.8], [-2.11, 2.76, 33.8], [-1.14, 4.15, 31.69], [-1.12, 1.39, 31.45], [-7.69, 2.38, 29.32], [-2.47, 3.27, 29.37], [-1.32, 4.22, 27.02], [-1.15, 1.46, 27.29], [-2.09, -0.03, 38.25], [-4.68, 0.88, 38.05], [-3.39, 1.82, 36.02], [-3.39, 4.57, 36.06], [-2.11, 0.01, 33.8], [-4.71, 0.93, 33.8], [-3.74, 2.32, 31.69], [-3.74, 5.11, 31.44], [-2.47, 0.57, 29.37], [-5.1, 1.45, 29.35], [-3.77, 2.34, 26.88], [-3.72, 5.13, 27.46], [-4.69, 3.65, 38.25], [-7.28, 4.56, 38.05], [-5.99, -0.02, 36.02], [-5.99, 2.73, 36.06], [-4.71, 3.68, 33.8], [-7.31, 4.6, 33.8], [-6.34, 0.47, 31.66], [-6.36, 3.24, 31.45], [-5.05, 4.15, 29.39], [-7.64, 5.1, 29.3], [-6.33, 0.42, 27.09], [-6.23, 3.11, 27.24]], "largest_force_eV_per_A": 0.071}, "notes_on_the_results": {"warnings": ["SrTiO₃'s bare levels, and so the dipole, are those of its partly filled plane, and may be far from a real surface's. So may the line-up, where the crystals hardly bond.", "The Fermi level has reached r²SCAN's own conduction band, whose carriers hold it back, so the barriers are less sure. The edges are read just behind the relaxed atoms."]}, "run_times": ["structure search with the learned potential PET-MAD and D3 (106 atoms): 219 s on 16 vCPUs (AMD EPYC).", "r²SCAN+rVV10 potentials and edges of a bulk crystal in our DFT code (5 atoms): 4 s on 16 vCPUs (AMD EPYC).", "HSE06 band edges of a bulk crystal in our DFT code (5 atoms): 5 s on 16 vCPUs (Intel Xeon).", "r²SCAN+rVV10 relaxation of a slab in our DFT code, 3 runs (36 to 106 atoms): 36 to 640 s each on 16 vCPUs (AMD EPYC).", "r²SCAN+rVV10 single point of a slab in our DFT code, 3 runs (36 to 106 atoms): 47 to 304 s each on 16 vCPUs (AMD EPYC)."]}